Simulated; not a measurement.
{"series": "Pairs of Zr on a site of La with a defect on a site of La in hexagonal La2O3, at the charge +1", "what_changes": "the partner", "about": "These values are gathered from the members' own records, and the series may have further members that aren't given here. A pair of members is compared in the methods that have both. The methods disagree on it if two put it in opposite orders, each by more than any stated margin, and it's otherwise too close to tell if one is within that margin. Signs are counted likewise. A percentage is null where the mean size is within the margin. Agreement between methods doesn't show that they're right.", "quantities": [{"quantity": "the relaxation volume with the Fermi level tied to the conduction band's edge, in Å³", "methods_and_checks": ["Plane-wave PAW DFT, from supercells' stresses, with each method on its own lattice. Against measurements, and as a share of their mean size, HSE06 missed the volumes of 12 dopants in Si, Ge, GaAs and diamond by 20% on average, the pressure shifts of 16 levels in Si, Ge, GaAs and InP by 19%, and the traceless dipoles of 6 defects in Si and diamond by 26%, with every clear sign right. Most of those levels' shifts are largely the band's own. No other host was checked, and so no oxide or nitride."], "members": [{"member": "Al on a site of La", "HSE06": -7.6, "DD-r²SCAN": -9.9, "r²SCAN": -9.5}, {"member": "Y on a site of La", "HSE06": -7.8, "DD-r²SCAN": -9.7, "r²SCAN": -9.2}], "agreement": {"margin": 0.7, "all methods": {"on_each_member's_sign": {"agree": 2, "disagree": 0}, "on_each_pair's_order": {"agree": 0, "disagree": 0, "too_close_to_tell": 1}}, "DD-r²SCAN against HSE06": {"on_each_member's_sign": {"agree": 2, "disagree": 0}, "on_each_pair's_order": {"agree": 0, "disagree": 0, "too_close_to_tell": 1}, "mean_difference": -2.1, "mean_absolute_difference_as_percent_of_the_mean_size": 27.3, "mean_absolute_difference_in_changes_between_members_as_percent_of_their_mean_size": null}, "r²SCAN against HSE06": {"on_each_member's_sign": {"agree": 2, "disagree": 0}, "on_each_pair's_order": {"agree": 0, "disagree": 0, "too_close_to_tell": 1}, "mean_difference": -1.65, "mean_absolute_difference_as_percent_of_the_mean_size": 21.4, "mean_absolute_difference_in_changes_between_members_as_percent_of_their_mean_size": null}}}]}